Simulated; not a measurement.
{"formula": "Cs2RaP2O6", "space_group": "R-3m", "property": "Bader charges", "method": {"name": "r²SCAN, with Bader's analysis of the density", "program": "our DFT code", "known_error": "In our tests on over 100 crystals, our DFT code's and VASP's mean charges of an element differed by 0.01 e in the median, and by about 0.3 e at most, in perchlorates, where our DFT code's match a calculation with all the electrons."}, "notes": ["A Bader charge is not an oxidation state: in a salt it's usually smaller, and in an alloy it also counts how the atoms share the space.", "Our own script averages the atoms' charges, and gives any maximum of the density on a bond between two like atoms of a non-metal or metalloid to those atoms.", "The values leave out spin–orbit coupling.", "The remaining notes are on the crystal's structure and ground state.", "Nearly all the compounds of Ra from which the hull is built are copies of like elements' compounds, so a missing competing phase is likelier than usual.", "The gap in r²SCAN is typically 20 to 30% too narrow, by our tests."], "structure": {"cell": {"a": 6.361, "c": 18.863}, "sites": [["Cs", "6c", 0, 0, 0.2255], ["Ra", "3a", 0, 0, 0], ["P", "6c", 0, 0, 0.4419], ["O", "18h", 0.1337, 0.8663, 0.5813]], "relaxed_in": "r²SCAN", "starting_structure": "a guess, made by putting other elements into another crystal's structure, with its cell estimated from like compounds, by learned potentials and a fit to DFT's volumes"}, "values": {"mean_charges_e": {"Cs": 0.88, "Ra": 1.72, "P": 3.02, "O": -1.59}, "mean_basin_volumes_Å3": {"Cs": 35.3, "Ra": 28.8, "P": 5.5, "O": 18.3}}, "ground_state": {"method": "r²SCAN", "program": "our DFT code", "energy_above_hull_meV_per_atom": 12, "magnetic_order": "none"}, "run_times": {"this_property": ["Our DFT code, r²SCAN single point with Bader charges (11 atoms, 200 k-points): 18 s on 4 vCPUs (Intel Xeon)."]}}